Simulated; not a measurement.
{"title": "Ligand's removal by a reducing agent's fragment, on bare Pt(111): first SiH₃Cl dissociates at its bond to Cl; and in this step the two parts join again and leave", "sort": "ligand's removal by a reducing agent's fragment", "series": [{"series": "on several surfaces: first SiH₃Cl dissociates at its bond to Cl; and in this step the two parts join again and leave", "what_changes": "the surface", "here": "bare Pt(111)"}, {"series": "on bare Pt(111): first a precursor of Si dissociates at its bond to Cl; and in this step the two parts join again and leave", "what_changes": "the rest of the precursor", "here": "SiH₃Cl"}], "method": "The structures were to be converged with r²SCAN+rVV10 on a slab, in the DFT code, after any search for them with a learned potential.", "no_result": "No path was searched, since bare Pt(111), carrying the product of SiH₃Cl → SiH₃* + Cl* had no such ligand or site within reach. On the prepared surface one H had left the Si atom, which the equations don't show.", "run_times": ["search for the lowest product with the learned potential PET-MAD and D3(BJ) (69 atoms): 327 s on 16 vCPUs (AMD EPYC).", "first guesses at the step's saddles with the learned potential PET-MAD and D3(BJ) (69 atoms): 355 s on 16 vCPUs (AMD EPYC).", "relaxations with a learned potential, and not DFT (69 atoms): 46 s on one shared H100.", "r²SCAN+rVV10 relaxation, with the learned potential PET-MAD choosing the steps, 3 runs (64 to 69 atoms): 132 to 626 s each on 16 vCPUs (AMD EPYC, Intel Xeon).", "r²SCAN+rVV10 single point, with a search for lower electronic states, 3 runs (64 to 69 atoms): 1,340 to 4,701 s each on 16 vCPUs (AMD EPYC, Intel Xeon).", "r²SCAN+rVV10 relaxation of a molecule in the DFT code, with the learned potential PET-MAD choosing the steps (5 atoms): 20 s on 8 vCPUs (AMD EPYC).", "r²SCAN+rVV10 single point of a molecule in the DFT code, with a search for lower electronic states (5 atoms): 30 s on 8 vCPUs (AMD EPYC)."]}